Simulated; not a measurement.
{"formula": "AgOs2O2Br6", "space_group": "Cm", "property": "orbital make-up of the electronic states", "method": {"name": "r²SCAN+rVV10, with Löwdin's projections of the states", "program": "our DFT code", "known_error": "In our tests on 61 crystals, our DFT code and VASP agreed within 0.05 eV on a centre and 1 point on a share nine times in ten, but another choice of orbitals often changes a share by 10 to 60% of itself, and typically moves a centre by 0.1 eV, or by 0.3 for an early metal's d and 0.7 for a metal's p."}, "notes": ["Our DFT code projects the states on free atoms' orbitals, made orthogonal by Löwdin's method, and our own script averages over energy, so counts and shares are approximate.", "A shell's centre is the mean energy of the middle 80% of its filled states, over all its element's atoms, and its marks are the means around their 10% and 90% points. Its count includes its share of the bonds, so a formally empty shell has one too.", "What a shell has below the lowest energy that is counted, as in the 2s bands of N, O and F, is left out, so its count can be short.", "Energies are from the Fermi level, and states are counted down to −12 eV. A shell may have gaps between its marks, so its centre is a mean and needn't be a level. Weight in a distant band can pull a mark far out, and the centre too.", "Densities of states are of both spins, and are converged to about 5%, except beside narrow peaks and in dips. Those at the Fermi level are averaged over about 0.1 eV, so beside a steep edge they take in its tail.", "The rest of the states lies in shells that aren't named, such as most elements' outer s, or in no orbital, as between the atoms. Most metals' empty p shells aren't projected on, so their neighbours' counts and shares take in part of that weight.", "These states are calculated without spin–orbit coupling, which would split Br 4p and Os 5d."], "structure": {"cell": {"a": 12.853, "b": 3.669, "c": 11.193, "beta": 108.37}, "sites": [["Ag", "2a", 0, 0, 0], ["Os", "2a", 0.1769, 0, 0.3558], ["Os", "2a", 0.351, 0, 0.6959], ["O", "2a", 0.6783, 0, 0.358], ["O", "2a", 0.8498, 0, 0.6943], ["Br", "2a", 0.1473, 0, 0.5708], ["Br", "2a", 0.2128, 0, 0.1501], ["Br", "2a", 0.3193, 0, 0.9056], ["Br", "2a", 0.3811, 0, 0.4822], ["Br", "2a", 0.5514, 0, 0.8142], ["Br", "2a", 0.9771, 0, 0.2427]], "relaxed_in": "r²SCAN+rVV10", "starting_structure": "a guess, made by putting other elements into another crystal's structure, and relaxing or resizing it with learned potentials"}, "values": {"filled_shells": {"Ag 4d": {"electrons_per_atom": 9.9, "centre_eV": -2.36, "lower_mark_eV": -3.6, "upper_mark_eV": -0.8}, "Os 5d": {"electrons_per_atom": 6.0, "centre_eV": -3.52, "lower_mark_eV": -7.1, "upper_mark_eV": -0.4}, "O 2p": {"electrons_per_atom": 4.7, "centre_eV": -5.9, "lower_mark_eV": -8.8, "upper_mark_eV": -2.5}, "Br 4p": {"electrons_per_atom": 5.2, "centre_eV": -2.91, "lower_mark_eV": -5.3, "upper_mark_eV": -0.7}}, "states_at_the_fermi_level_per_eV_per_atom": 0.49, "mean_states_per_eV_per_atom_in_ranges_from_the_fermi_level": {"−1.5 to 0 eV": 0.73, "−0.3 to 0 eV": 0.61, "0 to 0.3 eV": 0.27, "0 to 1.5 eV": 0.2}, "shares_at_the_fermi_level_percent": {"Br 4p": 46, "Os 5d": 41, "O 2p": 9, "Ag 4d": 4, "the rest": 1}, "states_at_the_fermi_level_per_eV_per_atom_of_its_element": {"Ag 4d": 0.19, "Os 5d": 1.1, "O 2p": 0.23, "Br 4p": 0.41}}, "ground_state": {"method": "r²SCAN+rVV10", "program": "our DFT code", "energy_above_hull_meV_per_atom": 0, "magnetic_order": "none"}, "notes_on_the_results": {"notes": ["Within 1.5 eV of the Fermi level the density of states, per eV and atom and averaged over about 0.1 eV, is highest (1.28) at −0.45 eV. It stays above half of that from −0.88 to −0.28 eV. Within 1.5 eV of the Fermi level it is lowest (0.17) at +0.70 eV."]}, "run_times": {"this_property": ["Our DFT code, r²SCAN+rVV10 single point with density of states, 2 runs (11 atoms, 19×19×19 k-mesh for the density of states, spin-polarised): 16 min (10×10×10 k-mesh) and 66 min (16×16×16 k-mesh) on 16 vCPUs (Intel Xeon)."]}}